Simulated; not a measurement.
{"property": "nucleation of a metal on a surface: a small cluster, flat against heaped", "metal": "Mn", "atoms": 3, "substrate": "bare cubic TaN(100), distorted", "series": ["Mn clusters on bare cubic TaN(100), distorted, by the number of atoms", "Clusters of 3 atoms on bare cubic TaN(100), distorted, by the metal", "Clusters of 3 Mn atoms, by the substrate"], "slab": "The slab was cut from the bulk crystal, with 3 atomic layers. The lowest is held at the bulk's places. Its cell has 96 atoms. Real cubic TaN has vacancies. This perfect, thin slab distorts, which in r²SCAN+rVV10 lifts one top N in four and lowers the energy by about 0.17 eV for each top Ta. That pattern is this cell's, not a measured one, and another functional or an adsorbate can change it. ", "method": "Plane-wave PAW DFT, with a dipole correction, a 3×3 k-mesh and 0.15 eV of Gaussian smearing, from which the energies are extrapolated to none. PBEsol (cutoff 510 eV) chose the structures. r²SCAN+rVV10 (510 eV) and RPBE (510 eV) relaxed those again wherever they give a value, with no wider search. All are on r²SCAN+rVV10's lattice. In the DFT code each final energy had a search for lower electronic states with collinear spins, which doesn't try every magnetic order. There is no spin–orbit, zero-point or thermal term, and no vibrations were calculated. The free atom is in each method's lowest state, which needn't be the real atom's.", "search": "The learned potentials PET-MAD-S v1.6.0 and PET-OMat-S v1.0.0 (with D3) and a third one relaxed 370 random, grown and altered starts, and any that split or came within 4.3 Å of its periodic image was dropped. PBEsol at 450 eV on a 2×2 k-mesh shifted off Γ began to relax 16 of their low structures, and went on with 8, of which 4 had the full settings. A potential also chose some of the relaxations' steps, but every structure here ends on DFT's own forces (at most 0.06 eV/Å, or 0.08 in the other relaxed methods). In r²SCAN+rVV10 the lone adatom is a lower one, at another site or spin than the one that is printed, from a separate search for its diffusion in the same cell. The clusters had no such search, so that is left out of the agreement on the binding's sign.", "definitions": "A cluster is heaped if an atom sits on top of others, or stands over 1.2 Å above one and clearly further from the slab, so an upright one counts. Any other is called flat, and can be tilted, puckered or even three-dimensional. Either may be a saddle. One under which a bond of the slab has parted counts apart, as reacted. Reactions, alloying and defects weren't searched for. But for their difference, the energies are of the lower of flat and heaped, and a positive binding is a gain.", "known_errors": "This method missed our own marks against measurements. In r²SCAN+rVV10, dimers' binding on metals had a median error of 47% (0.09 eV; always guessing the measured median gives 34%), too strong in 6 of 14, with the right sign in 10 of 11 changes over 0.1 eV. Lone atoms' binding, nearly all on metals, had a median error of 26% (0.53 eV; always guessing the measured median gives 15%), too strong in 21 of 26, with the right sign in 48 of 62 changes over 0.1 eV. Whether the flat cluster of six is the lower gave the observed wetting in 50 of 59 pairs, and wrongly said 'wets' in 9 and 'does not wet' in 0, while guessing that metals alone are wetted gets 50. No nitride, silica or passivated face was among these. A search of twice the effort from another seed, on 25 random pairs of this sort, ended over 0.1 eV lower for 8 of 129 structures and as much higher for 1 (by at most 1.2 eV, or 11% of that one's binding against free atoms). It found 6 forms that the first hadn't, and missed 3. With a denser mesh (and a metal one layer thicker) or a wider sheet, the binding per atom of 12 clusters of four against free atoms moved by at most 0.09 eV (2%). Heaped less flat moved by at most 0.11 eV (10% of its mean size), but for one case whose new search missed the lowest heap, by 2.0 eV.", "doubts": ["Some of these results are doubtful; see the notes after them."], "energies_eV": {"binding per atom, against lone adatoms": {"PBEsol": 0.56, "r²SCAN+rVV10": 0.53, "RPBE": 0.49}, "binding of the last atom, against a lone adatom": {"PBEsol": 0.76, "r²SCAN+rVV10": 0.82, "RPBE": 0.72}, "binding per atom, against free atoms": {"PBEsol": 3.09, "r²SCAN+rVV10": 2.72, "RPBE": 2.09}}, "agreement_on_the_sign": {"binding per atom, against lone adatoms": "all 2 methods agree"}, "reacted_over_the_lowest_intact_in_PBEsol_eV": -0.59, "structures_in_PBEsol": {"surface_cell_ang": [[12.41, 0.0], [0.0, 12.41]], "flat": {"shape": "a line", "raised_atoms": 0, "distances_between_neighbours_ang": [2.72, 2.72], "each_atom's_nearest_in_the_slab_ang": ["N 1.90", "N 1.89", "N 1.90"], "heights_over_the_clean_slab's_highest_atom_but_H_ang": [1.52, 1.49, 1.52], "largest_move_of_a_slab_atom_but_H_ang": 0.18, "bader_charge_e": 0.58, "atoms'_Hirshfeld_moments_muB": [3.9, 3.7, 3.9], "moment_of_the_cell_muB": 11.1, "work_function_eV": 3.73, "binding_within_the_cluster_lifted_off_and_frozen_eV": 1.88, "binding_of_that_frozen_cluster_to_the_slab_eV": 7.38, "distance_to_its_periodic_image_ang": 7.0, "atoms_from_its_middle_ang": ["Mn 0.01 2.72 0.01", "Mn -0.02 0.00 -0.02", "Mn 0.01 -2.72 0.01"], "nearest_slab_atoms_ang": ["N 0.01 0.00 -1.90", "N -0.06 3.13 -1.85", "N -0.06 -3.13 -1.85", "Ta 1.68 1.58 -1.82", "Ta 1.68 -1.58 -1.82", "Ta -1.73 1.47 -1.81", "Ta -1.73 -1.47 -1.81", "Ta 1.62 4.63 -1.86", "Ta 1.62 -4.63 -1.86", "Ta -1.69 -4.75 -1.87", "Ta -1.69 4.75 -1.87"]}, "heaped": {"shape": "planar", "raised_atoms": 2, "distances_between_neighbours_ang": [2.2, 2.2, 2.97], "each_atom's_nearest_in_the_slab_ang": ["N 1.98, N 1.99", "Ta 3.08", "Ta 3.07"], "heights_over_the_clean_slab's_highest_atom_but_H_ang": [1.1, 2.72, 2.72], "largest_move_of_a_slab_atom_but_H_ang": 0.4, "bader_charge_e": 0.16, "atoms'_Hirshfeld_moments_muB": [-0.3, 4.5, 4.5], "moment_of_the_cell_muB": 9.1, "work_function_eV": 3.3, "binding_within_the_cluster_lifted_off_and_frozen_eV": 2.38, "binding_of_that_frozen_cluster_to_the_slab_eV": 4.65, "distance_to_its_periodic_image_ang": 9.4, "atoms_from_its_middle_ang": ["Mn 0.00 -0.02 -1.08", "Mn -1.48 -0.02 0.54", "Mn 1.49 0.04 0.54"], "nearest_slab_atoms_ang": ["N 0.00 1.49 -2.36", "N -0.01 -1.55 -2.35", "Ta 1.86 -0.02 -2.51", "Ta -1.87 -0.05 -2.51"]}, "reacted": {"shape": "planar", "distances_between_neighbours_ang": [2.41, 2.57], "each_atom's_nearest_in_the_slab_ang": ["N 1.76", "N 1.90", "N 1.85"], "heights_over_the_clean_slab's_highest_atom_but_H_ang": [1.23, 1.5, 1.45], "slab_bonds_parted": {"N–Ta": 3}, "largest_move_of_a_slab_atom_but_H_ang": 1.62, "bader_charge_e": 0.39, "atoms'_Hirshfeld_moments_muB": [-1.3, 3.7, 3.1], "moment_of_the_cell_muB": 5.8, "work_function_eV": 3.81, "distance_to_its_periodic_image_ang": 9.9, "atoms_from_its_middle_ang": ["Mn -1.66 1.04 -0.16", "Mn 0.94 -1.80 0.11", "Mn 0.72 0.76 0.06"], "nearest_slab_atoms_ang": ["N -3.42 1.02 -0.25", "N 1.02 1.08 -1.74", "N 0.88 -2.16 -1.75", "Ta -0.68 2.60 -1.70", "Ta -0.76 -0.59 -1.70", "Ta 2.58 -0.57 -1.71", "Ta -3.67 2.49 -1.63", "Ta -3.71 -0.41 -1.63", "Ta 2.55 -3.57 -1.72", "Ta -0.76 -3.74 -1.76", "Ta 2.56 2.72 -1.77"]}}, "lone_adatom": {"binding_against_the_free_atom_eV": {"PBEsol": 2.53, "r²SCAN+rVV10": 2.19, "RPBE": 1.6}, "in_PBEsol": {"each_atom's_nearest_in_the_slab_ang": ["N 1.85"], "heights_over_the_clean_slab's_highest_atom_but_H_ang": [1.44], "largest_move_of_a_slab_atom_but_H_ang": 0.18, "bader_charge_e": 0.15, "atoms'_Hirshfeld_moments_muB": [3.7], "moment_of_the_cell_muB": 3.6, "work_function_eV": 3.56}}, "free_atom's_unpaired_electrons": {"PBEsol": 5.0, "r²SCAN+rVV10": 5.0, "RPBE": 5.0}, "clean_slab_in_PBEsol": {"work_function_eV": 3.39}, "other_runs": "Those of the lone adatom, the clean slab and the other references are in this pair's record of two atoms, and each smaller cluster's in its own.", "notes_on_the_results": {"doubts": ["With 3 Mn, a heaped structure that was about 1.2 eV lower on the rough settings didn't keep that form as it was relaxed further. So the heaped one that is left lies high, and the energies that would rest on it are left out.", "With 1, 2 and 3 Mn a reacted structure lies lower in PBEsol, so the intact ones that the energies use are only metastable.", "The clean slab is magnetic in r²SCAN+rVV10, which may be an artefact, and the energies there include whatever of that magnetism the metal quenches."]}, "run_times": ["relaxations with a learned potential, and not DFT, 3 runs (99 atoms): 1 to 21 s each on one shared H100.", "search for a cluster's structures on the learned potential PET-MAD-S v1.6.0 (99 atoms): 409 s on 8 vCPUs (Intel Xeon).", "search for a cluster's structures on the learned potential PET-OMat-S v1.0.0 (99 atoms): 343 s on 8 vCPUs (Intel Xeon).", "PBEsol points of a first look at a cluster, in the DFT code, 5 runs (99 atoms): 278 to 859 s each on 16 vCPUs (AMD EPYC, AMD EPYC 9755, Intel Xeon).", "PBEsol points of a first look at a cluster (first steps chosen on PET-MAD-S v1.6.0, corrected to them), in the DFT code, 6 runs (99 atoms): 298 to 1,301 s each on 16 vCPUs (AMD EPYC, AMD EPYC 9755, Intel Xeon).", "PBEsol points of a first look at a cluster (first steps chosen on PET-OMat-S v1.0.0, corrected to them), in the DFT code, 5 runs (99 atoms): 288 to 778 s each on 16 vCPUs (AMD EPYC, Intel Xeon, Intel Xeon 6975P-C).", "PBEsol points that relax a cluster (first steps chosen on PET-MAD-S v1.6.0, corrected to them), in the DFT code, 4 runs (99 atoms): 693 to 2,078 s each on 16 vCPUs (AMD EPYC, Intel Xeon, Intel Xeon 6975P-C).", "PBEsol points that relax a cluster (first steps chosen on PET-OMat-S v1.0.0, corrected to them), in the DFT code, 3 runs (99 atoms): 236 to 2,726 s each on 16 vCPUs (AMD EPYC, Intel Xeon).", "PBEsol points that relax a cluster, in the DFT code (99 atoms): 213 s on 16 vCPUs (AMD EPYC).", "PBEsol points that relax a cluster, with the search for lower states (first steps chosen on PET-OMat-S v1.0.0, corrected to them), in the DFT code, 3 runs (99 atoms): 1,647 to 7,784 s each on 32 vCPUs (AMD EPYC 9755).", "PBEsol points that relax a cluster, with the search for lower states (first steps chosen on PET-MAD-S v1.6.0, corrected to them), in the DFT code (99 atoms): 7,726 s on 32 vCPUs (AMD EPYC 9755).", "r²SCAN+rVV10 points that relax a cluster, with the search for lower states (first steps chosen on PET-OMat-S v1.0.0, corrected to them), in the DFT code, 2 runs (99 atoms): 4,288 to 5,397 s each on 32 vCPUs (AMD EPYC, Intel Xeon).", "RPBE points that relax a cluster, with the search for lower states (first steps chosen on PET-OMat-S v1.0.0, corrected to them), in the DFT code, 2 runs (99 atoms): 3,493 to 6,300 s each on 32 vCPUs (AMD EPYC 9755, Intel Xeon).", "PBEsol single points of a cluster lifted off its slab, with the search for lower states, in the DFT code, 2 runs (3 atoms): 35 to 162 s each on 8 vCPUs (AMD EPYC, Intel Xeon)."]}